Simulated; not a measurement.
{"formula": "LaGd(PO4)2", "space_group": "I-4m2", "property": "effective masses", "method": {"name": "r²SCAN without spin–orbit coupling or phonons, as the bare bands' conductivity masses, averaged over each edge's carriers at 300 K", "program": "The DFT code and BoltzTraP2 26.3.1"}, "notes": ["A carrier's mass is the harmonic mean over directions.", "The distance to the next band is the least at one k-point, among the states within 0.1 eV of the edge.", "A density-of-states mass is that of one band with both spins which would hold as many carriers.", "Spin–orbit coupling on its heavy atoms can change the masses markedly.", "The moments are held in their order, which a real crystal may have lost at 300 K. Another order, even of nearly the same energy, can halve or double a heavy mass.", "Values are capped at 50 mₑ. A heavier mass is only rough, and the interpolation's noise can make it far too light.", "Coordinates of k are in the reciprocal axes of the conventional cell.", "The remaining notes are on the crystal's structure and ground state.", "The gap in r²SCAN is typically 20 to 30% too narrow, by our tests.", "r²SCAN can choose the wrong magnetic order, or give one to a crystal that really has none."], "caution": "Some of these results are doubtful; see the notes after them.", "structure": {"cell": {"a": 7.117, "c": 6.211}, "sites": [["La", "2a", 0, 0, 0], ["Gd", "2c", 0, 0.5, 0.25], ["P", "2b", 0, 0, 0.5], ["P", "2d", 0, 0.5, 0.75], ["O", "8i", 0.1737, 0, 0.6498], ["O", "8i", 0.3317, 0, 0.0938]], "relaxed_in": "r²SCAN", "starting_structure": "a guess, made by putting other elements into another crystal's structure, and relaxing or resizing it with learned potentials"}, "values": {"electron_mass_mₑ": "over 50", "electron_masses_by_direction_mₑ": {"in the ab plane": "over 50", "along c": "over 50"}, "electron_density_of_states_mass_mₑ": "over 50", "conduction_bottom_at": "near k = (0.71, 0, 0)", "distance_to_the_next_conduction_band_of_its_spin_eV": 0.0, "distance_to_the_conduction_bottom_of_the_other_spin_eV": 1.31, "hole_mass_mₑ": 3.4, "hole_masses_by_direction_mₑ": {"in the ab plane": 2.8, "along c": 6.5}, "hole_density_of_states_mass_mₑ": 6.5, "effective_density_of_valence_states_at_300_K_per_cm3": 4.2e+20, "valence_top_at": "Γ", "distance_to_the_next_valence_band_of_its_spin_eV": 0.0, "distance_to_the_valence_top_of_the_other_spin_eV": 0.0}, "ground_state": {"method": "r²SCAN", "program": "dft", "energy_above_hull_meV_per_atom": 35, "magnetic_order": "ferromagnetic", "kind_of_order_is_decided_in_this_method": false}, "notes_on_the_results": {"notes": ["Electrons, whose edge lies at a point near k = (0.71, 0, 0): 230 mₑ in the ab plane and 390 along c, with a harmonic mean of 270. Their density-of-states mass, that of one band with both spins which would hold as many carriers as all their valleys do, is 54 mₑ. At the edge's own wavevector, the next band of its spin lies 0.02 eV higher. Among the states within 0.1 eV of the edge, that vertical distance falls to zero. The other spin's edge lies about 1.31 eV higher.", "HSE06 puts the conduction bottom at zone-boundary point k = (0.5, 0.5, 0), so the electrons' masses may differ from these.", "The conduction bottom is probably gadolinium's empty 4f level, as it chiefly was in 161 of the 162 similar crystals with such heavy electrons whose edges we analysed. The electrons' masses then depend strongly on where that level falls, and in one repeat a second code's was nearly three times as heavy.", "The remaining notes are on the crystal's structure and ground state.", "The magnetic order is undecided, since the lowest states are too close to rank with confidence."], "on_the_method": {"known_error": "We have no test on magnets or on bands as narrow as its electrons' and holes', whose masses depend strongly on the functional, and whose real carriers often hop as small polarons."}}, "run_times": {"this_property": ["r²SCAN single point with band energies, 5 runs (12 atoms, 256 k-points, spin-polarised): from 14 s (bands at 40 k-points) to 53 s (bands at 320 k-points) on 16 vCPUs (Intel Xeon), summing to 3.0 min.", "r²SCAN single point with band energies (12 atoms, 256 k-points, bands at 1 k-point, spin-polarised): 39 s on 4 vCPUs (Intel Xeon).", "BoltzTraP2, band interpolation and Boltzmann transport (12 atoms, 15 bands, 488 irreducible k-points): 13 s on 4 vCPUs (AMD EPYC).", "Together these used 51 vCPU-minutes."]}}